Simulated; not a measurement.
{"material": "P6₃/mmc WS₂(0001) on 6H SiC(0001)B", "family": "junctions of semiconductors and insulators", "design": {"substrate": "SiC 6H", "film": "WS2", "fit": 1}, "method": "One abrupt interface between two stoichiometric slabs in vacuum, at 0 K, with the film strained to the substrate. Indices are on the axes of each space group's standard setting. Each crystal was relaxed beforehand in r²SCAN+rVV10 in VASP. The learned potential PET-MAD ranked its faces and endings, and with D3 chose the arrangement, and but for magnetic metals and some other magnets set the film's thinning and inner displacements and each slab's far face, which DFT holds as they are. r²SCAN+rVV10 in our DFT code (PAW, 480 eV, dipole correction) relaxed up to 6 Å on each side of the interface, and the same atoms of each slab alone, for up to three pairs of endings. The values are those of the pair with the highest work of separation less the cost of its two cuts, which is the potential's less what the bare slabs gain in DFT. Band edges are those of the unstrained bulk crystals in HSE06, plus any spin–orbit shift from r²SCAN in VASP, lined up by the atoms' potentials in each slab's middle, and followed to the interface along any field there.", "check_against_measurements": {"summary": "The valence offsets were compared with published measurements on 103 pairs, whatever face was measured, and the conduction offsets on 40, many of them derived from measured gaps. They were 0.91 and 0.93 eV off (root mean square). Half of the valence offsets were within 0.38 eV, but 19 missed by over 1 eV, and the worst by 3.9 eV. Sorted afterwards, those with a face that is said to be made neutral by a partly filled plane, or with a warning of a field, did no better than predicting no change, and those with a gap of over 6 eV were about 1.2 eV off. The work and the dipole are unchecked. About a fifth of the library was added after this comparison: most of its magnets, ordered alloys and semimetals, every crystal of over 24 atoms, and those with Pr, Nd or a noble gas.", "properties": {"valence offset": {"bar": "missed, with a mean error in a change of 0.92 eV, against a bar of 0.35 and 1.76 for predicting no change", "least_change_taken_as_resolved": "0.95 eV"}, "conduction offset": {"bar": "missed, with a mean error in a change of 0.70 eV, against a bar of 0.35 and 1.42 for predicting no change", "least_change_taken_as_resolved": "0.95 eV"}}}, "warnings": ["Nothing tests how far the two crystals would react in time, or whether this interface could be grown. Other faces, endings or oxygen contents can give very different values."], "caution": "Some of these results are doubtful; see the notes after them.", "substrate": {"formula": "SiC", "space_group": "P6_3mc (6H)", "lattice_lengths_A": [3.074, 3.074, 15.086], "face": "(0001)B", "cells_in_the_ending": 4, "outer_planes_before_relaxing": "Si, C₄ at 1.9 Å, Si₄ at 2.5 Å", "on_the_relaxed_bare_face": "each element's outermost atom lies at a depth of 0.0 Å for Si and 0.9 Å for C", "hse06_gap_eV": 2.91, "r2scan_rvv10_gap_without_spin_orbit_coupling_eV": 2.36, "spin_orbit_coupling_included": false, "bare_ionisation_energy_eV": 5.85, "bare_electron_affinity_eV": 2.94}, "film": {"formula": "WS2", "space_group": "P6_3/mmc", "lattice_lengths_A": [3.167, 3.167, 12.419], "face": "(0001)", "cells_in_the_ending": 1, "outer_planes_before_relaxing": "S, W at 1.6 Å", "on_the_relaxed_bare_face": "each element's outermost atom lies at a depth of 0.0 Å for S and 1.6 Å for W", "note": "The lattice lengths are the unstrained crystal's, and the bare levels the strained film's.", "hse06_gap_eV": 1.5, "r2scan_rvv10_gap_without_spin_orbit_coupling_eV": 1.11, "spin_orbit_coupling_included": true, "bare_ionisation_energy_eV": 5.28, "bare_electron_affinity_eV": 3.78}, "fit": "4 cells of WS₂(0001) on 4 of SiC(0001)B, with [2-1-10] along [11-20], in 32.7 Å² and 120 atoms; the film is strained by −2.9% and −2.9% in the plane and +2.1% along its normal", "values": {"valence_offset_eV": 0.23, "conduction_offset_eV": -1.18, "work_of_separation_J_per_m2": 0.64, "shortest_distance_across_A": 2.3, "interface_dipole_eV": -0.34, "alignment": "straddling (type I), with the lower conduction edge in WS₂ and the higher valence edge in WS₂"}, "standard_errors": {"valence_offset_eV": 0.09, "conduction_offset_eV": 0.09, "interface_dipole_eV": 0.09}, "definitions": {"valence_offset_eV": "The film's valence edge less the substrate's.", "conduction_offset_eV": "The film's conduction edge less the substrate's.", "work_of_separation_J_per_m2": "The energy to part the interface into two relaxed slabs, with the film still strained.", "shortest_distance_across_A": "The shortest distance between an atom of the substrate and one of the film.", "interface_dipole_eV": "How far joining raises the film's levels against the substrate's, from where a common vacuum level puts them.", "standard_errors": "Rough allowances for tied endings, a field in a slab, charge in r²SCAN's bands or a semimetal's gap on the k-mesh. They aren't statistical, and leave out the method's own error."}, "search": ["the learned potential PET-MAD, with D3's dispersion, relaxed 48 placings of 3 pairs of endings, and has a work of separation of 0.99 J/m² for this one", "SiC(0001)B is made neutral by a partly filled outer plane, and ends, before relaxing and in 4 cells of its face, in Si, C₄ at 1.9 Å, Si₄ at 2.5 Å", "WS₂ ends, before relaxing and in one cell of its face, in S, W at 1.6 Å"], "other_endings": ["in the same DFT with SiC ending in another arrangement of the same planes, which ranks 0.04 J/m² behind: valence offset +0.14 eV, conduction offset −1.27 eV, dipole −0.36 eV and work of separation 0.64 J/m², with a bare ionisation energy of 5.78 eV for SiC and S–Si nearest across (its joined cell's furthest atom, of Si, moved 2.04 Å; less sure, for a field in a slab, next to no gap in the joined cell, states deep in a bare slab's gap, a rearranged joined cell and a rearranged bare slab)", "in the same DFT with SiC ending in C₃, Si₄ at 0.6 Å, C₄ at 2.5 Å, which ranks 0.34 J/m² behind: valence offset +1.07 eV, conduction offset −0.34 eV, dipole −1.03 eV and work of separation 0.51 J/m², with a bare ionisation energy of 7.38 eV for SiC and S–C nearest across (its joined cell's furthest atom, of S, moved 1.78 Å; less sure, for a field in a slab, next to no gap in the joined cell, states deep in a bare slab's gap, a rearranged joined cell and a rearranged bare slab)"], "bonding": "shortest distance across 2.30 Å (S–Si, the film's atom first); contacts within 1.17 times their covalent radii and 0.7 Å of both atoms' shortest: S–Si 3.1 per nm² at 2.30 Å", "structure": {"cell_A": [[6.149, 0.0, 0.0], [-3.074, 5.325, 0.0], [0.0, 0.0, 60.48]], "symbols": "Si Si Si C C C C Si Si Si Si C C C C Si Si Si Si C C C C Si Si Si Si C C C C Si Si Si Si C C C C Si Si Si Si C C C C Si Si Si Si C C C C Si Si Si Si C C C C Si Si Si Si C C C C Si S W S S W S S W S S W S S W S S W S S W S S W S S W S S W S S W S S W S S W S S W S S W S S W S", "substrate_atoms": 72, "positions_from_the_learned_potential_A": [[1.49, 4.41, 7.5], [-1.49, 4.41, 7.5], [0.0, 1.83, 7.5], [6.15, 0.0, 7.72], [-1.52, 2.67, 7.75], [-0.0, 5.31, 7.75], [1.52, 2.67, 7.75], [0.0, 0.0, 9.72], [4.59, 2.65, 9.61], [3.07, 0.03, 9.61], [1.56, 2.65, 9.61], [1.53, 4.44, 10.26], [3.07, 1.78, 10.28], [-1.53, 4.44, 10.26], [0.0, 1.78, 10.26], [1.54, 4.44, 12.16], [3.07, 1.77, 12.16], [-1.54, 4.44, 12.16], [-0.0, 1.77, 12.16], [4.61, 0.89, 12.78], [3.07, 3.55, 12.78], [1.54, 0.89, 12.78], [-0.0, 3.55, 12.78], [4.61, 0.89, 14.67], [3.07, 3.55, 14.67], [1.54, 0.89, 14.67], [-0.0, 3.55, 14.67], [0.0, 0.0, 15.29], [-1.54, 2.66, 15.29], [3.07, -0.0, 15.29], [1.54, 2.66, 15.29], [0.0, 0.0, 17.18], [-1.54, 2.66, 17.18], [3.07, -0.0, 17.18], [1.54, 2.66, 17.18], [4.61, 0.89, 17.82], [3.07, 3.55, 17.82], [1.54, 0.89, 17.82], [-0.0, 3.55, 17.82], [4.61, 0.89, 19.7], [3.07, 3.55, 19.7], [1.54, 0.89, 19.7], [-0.0, 3.55, 19.7], [1.54, 4.44, 20.33], [3.07, 1.77, 20.33], [-1.54, 4.44, 20.33], [-0.0, 1.77, 20.33], [1.54, 4.44, 22.21], [3.07, 1.77, 22.21], [-1.54, 4.44, 22.21], [-0.0, 1.77, 22.21], [0.0, 0.0, 22.84], [-1.54, 2.66, 22.84], [3.07, -0.0, 22.84], [1.54, 2.66, 22.84], [-0.0, 0.01, 24.74], [-1.53, 2.65, 24.74], [-0.0, 5.32, 24.71], [1.53, 2.65, 24.74], [1.53, 4.44, 25.3], [3.07, 1.77, 25.3], [-1.53, 4.44, 25.3], [-0.0, 1.77, 25.48], [1.61, 4.39, 27.18], [3.07, 1.86, 27.18], [-1.62, 4.39, 27.18], [0.0, 1.77, 27.54], [4.51, 0.83, 27.89], [3.07, 3.55, 27.75], [1.64, 0.83, 27.89], [-0.0, 3.67, 27.89], [-0.0, 5.32, 28.81], [1.5, 0.89, 52.98], [3.04, 1.77, 51.39], [1.5, 0.89, 49.8], [3.05, 1.78, 46.73], [1.51, 0.89, 45.14], [3.05, 1.78, 43.55], [1.51, 0.89, 40.4], [3.05, 1.78, 38.8], [1.51, 0.89, 37.21], [1.53, 2.66, 34.19], [-0.01, 1.78, 32.59], [1.53, 2.66, 30.98], [4.58, 0.89, 52.98], [-0.03, 1.77, 51.39], [4.58, 0.89, 49.8], [-0.03, 1.78, 46.73], [4.59, 0.89, 45.14], [-0.03, 1.78, 43.55], [4.59, 0.89, 40.4], [-0.03, 1.78, 38.8], [4.59, 0.89, 37.21], [4.6, 2.66, 34.19], [3.06, 1.8, 32.59], [4.6, 2.66, 30.98], [-0.03, 3.55, 52.98], [1.5, 4.44, 51.39], [-0.03, 3.55, 49.8], [1.51, 4.44, 46.73], [-0.03, 3.56, 45.14], [1.51, 4.44, 43.55], [-0.03, 3.56, 40.4], [1.51, 4.44, 38.8], [-0.03, 3.56, 37.21], [3.06, 0.0, 34.18], [-1.57, 4.43, 32.59], [3.06, 0.0, 31.06], [3.04, 3.55, 52.98], [-1.57, 4.44, 51.39], [3.04, 3.55, 49.8], [-1.56, 4.44, 46.73], [3.05, 3.56, 45.14], [-1.56, 4.44, 43.55], [3.05, 3.56, 40.4], [-1.56, 4.44, 38.8], [3.05, 3.56, 37.21], [6.14, 0.0, 34.19], [1.55, 4.43, 32.59], [6.14, 0.0, 30.98]], "relaxed_positions_A": [[1.49, 4.41, 7.5], [-1.49, 4.41, 7.5], [0.0, 1.83, 7.5], [6.15, 0.0, 7.72], [-1.52, 2.67, 7.75], [-0.0, 5.31, 7.75], [1.52, 2.67, 7.75], [0.0, 0.0, 9.72], [4.59, 2.65, 9.61], [3.07, 0.03, 9.61], [1.56, 2.65, 9.61], [1.53, 4.44, 10.26], [3.07, 1.78, 10.28], [-1.53, 4.44, 10.26], [0.0, 1.78, 10.26], [1.54, 4.44, 12.16], [3.07, 1.77, 12.16], [-1.54, 4.44, 12.16], [0.0, 1.77, 12.16], [4.61, 0.89, 12.78], [3.07, 3.55, 12.78], [1.54, 0.89, 12.78], [0.0, 3.55, 12.78], [4.61, 0.89, 14.67], [3.07, 3.55, 14.67], [1.54, 0.89, 14.67], [0.0, 3.55, 14.67], [0.0, 0.0, 15.29], [-1.54, 2.66, 15.29], [3.07, 0.0, 15.29], [1.54, 2.66, 15.29], [0.0, 0.0, 17.18], [-1.54, 2.66, 17.18], [3.07, 0.0, 17.18], [1.54, 2.66, 17.18], [4.61, 0.89, 17.82], [3.07, 3.55, 17.82], [1.54, 0.89, 17.82], [0.0, 3.55, 17.82], [4.61, 0.89, 19.7], [3.07, 3.55, 19.7], [1.54, 0.89, 19.7], [0.0, 3.55, 19.7], [1.54, 4.44, 20.33], [3.07, 1.77, 20.33], [-1.54, 4.44, 20.33], [0.0, 1.77, 20.33], [1.54, 4.44, 22.21], [3.07, 1.77, 22.21], [-1.54, 4.44, 22.21], [0.0, 1.77, 22.21], [0.0, 0.0, 22.84], [-1.54, 2.66, 22.84], [3.07, 0.0, 22.84], [1.54, 2.66, 22.84], [-0.0, 0.01, 24.74], [-1.53, 2.66, 24.74], [-0.0, 5.32, 24.71], [1.52, 2.66, 24.74], [1.53, 4.44, 25.32], [3.07, 1.77, 25.32], [-1.53, 4.44, 25.32], [-0.0, 1.78, 25.49], [1.62, 4.39, 27.18], [3.07, 1.87, 27.18], [-1.62, 4.39, 27.18], [-0.0, 1.78, 27.51], [4.51, 0.83, 27.9], [3.07, 3.55, 27.8], [1.63, 0.83, 27.9], [-0.0, 3.66, 27.9], [-0.0, 5.32, 28.77], [1.51, 0.89, 53.24], [3.05, 1.77, 51.65], [1.51, 0.89, 50.05], [3.06, 1.78, 46.99], [1.52, 0.89, 45.4], [3.06, 1.78, 43.8], [1.52, 0.89, 40.65], [3.06, 1.78, 39.06], [1.52, 0.89, 37.47], [1.53, 2.66, 34.23], [-0.01, 1.78, 32.63], [1.53, 2.66, 31.01], [4.59, 0.89, 53.24], [-0.02, 1.77, 51.65], [4.59, 0.89, 50.05], [-0.02, 1.78, 46.99], [4.6, 0.89, 45.4], [-0.02, 1.78, 43.8], [4.6, 0.89, 40.65], [-0.02, 1.78, 39.06], [4.6, 0.89, 37.47], [4.6, 2.66, 34.23], [3.07, 1.8, 32.62], [4.61, 2.66, 31.01], [-0.02, 3.55, 53.24], [1.51, 4.43, 51.65], [-0.02, 3.55, 50.05], [1.52, 4.44, 46.99], [-0.02, 3.55, 45.4], [1.52, 4.44, 43.8], [-0.02, 3.55, 40.65], [1.52, 4.44, 39.06], [-0.02, 3.55, 37.47], [3.07, 0.0, 34.2], [-1.56, 4.43, 32.62], [3.07, 0.0, 31.07], [3.05, 3.55, 53.24], [-1.56, 4.43, 51.65], [3.05, 3.55, 50.05], [-1.55, 4.44, 46.99], [3.06, 3.55, 45.4], [-1.55, 4.44, 43.8], [3.06, 3.55, 40.65], [-1.55, 4.44, 39.06], [3.06, 3.55, 37.47], [6.14, -0.0, 34.23], [1.55, 4.43, 32.62], [6.14, 0.0, 31.01]], "largest_force_eV_per_A": 0.014}, "notes_on_the_results": {"warnings": ["The slab of SiC carries a field, by which its levels are put 0.63 eV higher at the interface than in its middle. The values are less sure for that.", "Alone, the slab of SiC has states deep in its gap, as a face that isn't fully reconstructed does. Its bare levels, the dipole and the work may therefore be far from a real surface's, and so may the line-up where the crystals hardly bond.", "The joined cell has next to no gap in r²SCAN, so the offsets depend on how the states there are filled.", "The joined cell has rearranged, moving an atom of Si in SiC by 2.0 Å and an atom of W in WS₂ by 1.8 Å, and another search could end elsewhere.", "Alone, the slab of SiC has rearranged, moving an atom of Si by 2.0 Å, much as in the joined cell. Its bare levels are that slab's, and the work is measured against it.", "Alone, the slab of WS₂ has rearranged, moving an atom of W by 1.8 Å, much as in the joined cell. Its bare levels are that slab's, and the work is measured against it."]}, "run_times": ["structure search with the learned potential PET-MAD and D3 (120 atoms): 311 s on 16 vCPUs (AMD EPYC).", "r²SCAN+rVV10 potentials and edges of a bulk crystal in our DFT code, 2 runs (6 to 12 atoms): 7 to 10 s each on 16 vCPUs (AMD EPYC).", "HSE06 band edges of a bulk crystal in our DFT code, 2 runs (6 to 12 atoms): 10 to 13 s each on 16 vCPUs (AMD EPYC, Intel Xeon).", "r²SCAN+rVV10 relaxation of a slab in our DFT code, 7 runs (48 to 120 atoms): 76 to 447 s each on 16 vCPUs (AMD EPYC).", "r²SCAN+rVV10 single point of a slab in our DFT code, 7 runs (48 to 120 atoms): 20 to 107 s each on 16 vCPUs (AMD EPYC, Intel Xeon)."]}